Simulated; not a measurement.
{"material": "I4/mmm MoSi₂(001) on P4₂/mnm Bi₂MgO₆(100)", "family": "metals on semiconductors and insulators", "design": {"substrate": "Bi2MgO6", "film": "MoSi2", "fit": 1}, "method": "One abrupt interface between two stoichiometric slabs in vacuum, at 0 K, with the film strained to the substrate. Indices are on the axes of each space group's standard setting. Each crystal was relaxed beforehand in r²SCAN+rVV10 in VASP. The learned potential PET-MAD ranked its faces and endings, and with D3 chose the arrangement, and but for magnetic metals and some other magnets set the film's thinning and inner displacements and each slab's far face, which DFT holds as they are. r²SCAN+rVV10 in our DFT code (PAW, 480 eV, dipole correction) relaxed up to 6 Å on each side of the interface, and the same atoms of each slab alone, for up to three pairs of endings. The values are those of the pair with the highest work of separation less the cost of its two cuts, which is the potential's less what the bare slabs gain in DFT. Band edges are those of the unstrained bulk crystals in HSE06, plus any spin–orbit shift from r²SCAN in VASP, lined up by the atoms' potentials in each slab's middle, and followed to the interface along any field there.", "check_against_measurements": {"summary": "The barriers were compared with published measurements on 249 pairs, whatever face was measured and with a pair's two barriers related by its measured gap, and were 0.45 eV off for electrons and 0.53 for holes (root mean square), with the largest misses on wide gaps. Their differences between two substrates under one metal beat predicting none, though for electrons only narrowly without the gaps of over 5 eV, but those between two metals on one substrate didn't: they were 0.44 eV off against 0.38, though 70% of those measured at 0.2 eV or more had the right sign. The works were compared with those of 62 pairs, mostly from liquid drops on ceramics or glass and then raised by 28% (the median by which the solid metals' calculated surface energies exceed their liquids' measured surface tensions), and were 0.76 J/m² too high on average, most of all on nitrides, SiC and diamond, and their differences were worse than predicting none (1.04 against 0.54 J/m²). The dipole is unchecked. Where two metals' barriers were calculated to differ by 0.65 eV or more, the measured difference was typically a third of that, so a ranking of metals is the calculation's, and may not hold in real contacts. The 25 electron barriers that were calculated at 0.6 eV or less, with 1.5 eV or more for holes, were 0.5 eV too low on average. About a fifth of the library was added after this comparison: most of its magnets, ordered alloys and semimetals, every crystal of over 24 atoms, and those with Pr, Nd or a noble gas. Eleven electron barriers with those metals, seven of them Cr's, were then 0.77 eV off, or 0.43 without Cr on BN, which was 2.2 eV too low. Three more were stopped unfinished.", "properties": {"electron barrier": {"bar": "missed, with an error in a change of substrate of 0.63 eV, against a bar of 0.40 and 1.31 for predicting no change", "least_change_taken_as_resolved": "0.65 eV"}, "hole barrier": {"bar": "missed, with an error in a change of substrate of 0.80 eV, against a bar of 0.40 and 1.71 for predicting no change", "least_change_taken_as_resolved": "0.8 eV"}}, "failed": {"a barrier's change between two metals on one substrate": "an error of 0.44 eV, against a bar of 0.40 and 0.38 for predicting no change", "work of separation": "an error in a change of 1.04 J/m², against a bar of 0.45 and 0.54 for predicting no change"}}, "known_limit": "Against measurements of liquid metals on crystals with a gap, this method's works of separation did worse than predicting no change. They are those of ideal, clean faces, and can be many times the measured ones, above all on diamond, SiC and nitrides.", "warnings": ["Spin–orbit coupling may close or invert Bi₂MgO₆'s gap, which these edges don't allow for, so they may be out by a few tenths of an eV.", "Nothing tests how far the two crystals would react in time, or whether this interface could be grown. Other faces, endings or oxygen contents can give very different values."], "caution": "Some of these results are doubtful; see the notes after them.", "substrate": {"formula": "Bi2MgO6", "space_group": "P4_2/mnm", "lattice_lengths_A": [4.826, 4.826, 9.764], "face": "(100)", "cells_in_the_ending": 1, "outer_planes_before_relaxing": "O₃, Bi₂Mg at 1.0 Å, O₃ at 1.9 Å, O₃ at 2.4 Å", "on_the_relaxed_bare_face": "each element's outermost atom lies at a depth of 0.0 Å for O, 1.1 Å for Mg and 1.1 Å for Bi", "hse06_gap_eV": 1.07, "r2scan_rvv10_gap_without_spin_orbit_coupling_eV": 0.1, "spin_orbit_coupling_included": true, "bare_ionisation_energy_eV": 8.95, "bare_electron_affinity_eV": 7.88}, "film": {"formula": "MoSi2", "space_group": "I4/mmm", "lattice_lengths_A": [3.198, 3.198, 7.817], "face": "(001)", "cells_in_the_ending": 1, "outer_planes_before_relaxing": "Si, Mo at 1.3 Å, Si at 2.6 Å", "on_the_relaxed_bare_face": "each element's outermost atom lies at a depth of 0.0 Å for Si and 1.2 Å for Mo", "note": "The lattice lengths are the unstrained crystal's, and the bare levels the strained film's.", "bare_work_function_eV": 4.6}, "fit": "9 cells of MoSi₂(001) on 2 of Bi₂MgO₆(100), with [010] along [010], in 94.2 Å² and 261 atoms; the film is strained by +1.8% and +0.6% in the plane and −0.1% along its normal", "values": {"electron_barrier_eV": -0.6, "hole_barrier_eV": 1.66, "work_of_separation_J_per_m2": 4.06, "shortest_distance_across_A": 1.57, "interface_dipole_eV": -2.69}, "standard_errors": {"electron_barrier_eV": 0.6, "hole_barrier_eV": 0.6, "interface_dipole_eV": 0.6}, "definitions": {"electron_barrier_eV": "The substrate's conduction edge less the Fermi level.", "hole_barrier_eV": "The Fermi level less the substrate's valence edge.", "work_of_separation_J_per_m2": "The energy to part the interface into two relaxed slabs, with the film still strained.", "shortest_distance_across_A": "The shortest distance between an atom of the substrate and one of the film.", "interface_dipole_eV": "How far joining raises the film's levels against the substrate's, from where a common vacuum level puts them.", "standard_errors": "Rough allowances for tied endings, a field in a slab, charge in r²SCAN's bands or a semimetal's gap on the k-mesh. They aren't statistical, and leave out the method's own error."}, "search": ["the learned potential PET-MAD, with D3's dispersion, relaxed 32 placings of 2 pairs of endings, and has a work of separation of 3.96 J/m² for this one", "Bi₂MgO₆ ends, before relaxing and in one cell of its face, in O₃, Bi₂Mg at 1.0 Å, O₃ at 1.9 Å, O₃ at 2.4 Å", "MoSi₂ ends, before relaxing and in one cell of its face, in Si, Mo at 1.3 Å, Si at 2.6 Å"], "other_endings": ["in the same DFT with Bi₂MgO₆ ending in O, O₂ at 0.5 Å, Bi₂Mg at 1.5 Å, O₃ at 2.4 Å (the cut goes through a plane of O₃, and leaves it partly filled, with O), which ranks 0.20 J/m² behind: electron barrier −1.05 eV, hole barrier 2.11 eV, dipole −1.11 eV and work of separation 3.81 J/m², with a bare ionisation energy of 7.82 eV for Bi₂MgO₆ and Si–O nearest across (its joined cell's furthest atom, of O, moved 1.47 Å; less sure, for charge in r²SCAN's own bands, a negative barrier, states deep in a bare slab's gap, a rearranged joined cell, a rearranged bare slab and the start of a reaction or of mixing)"], "bonding": "shortest distance across 1.57 Å (Si–O, the film's atom first); contacts within 1.17 times their covalent radii and 0.7 Å of both atoms' shortest: Si–O 6.4 per nm² at 1.57–1.59 Å", "structure": {"cell_A": [[9.652, 0.0, 0.0], [0.0, 9.764, 0.0], [0.0, 0.0, 50.4]], "symbols": "O O O Bi Bi Mg O O O O O O Bi Bi Mg O O O O O O Bi Bi Mg O O O O O O Bi Bi Mg O O O O O O Bi Bi Mg O O O O O O Bi Bi Mg O O O O O O Bi Bi Mg O O O O O O Bi Bi Mg O O O O O O Bi Bi Mg O O O O O O Bi Bi Mg O O O O O O Bi Bi Mg O O O O O O Bi Bi Mg O O O O O O Bi Bi Mg O O O O O O Bi Bi Mg O O O O O O Bi Bi Mg O O O O O O Bi Bi Mg O O O O O O Bi Bi Mg O O O O O O Bi Bi Mg O O O O O O Bi Bi Mg O O O O O O Bi Bi Mg O O O Si Mo Si Si Mo Si Si Mo Si Si Mo Si Si Mo Si Si Mo Si Si Mo Si Si Mo Si Si Mo Si Si Mo Si Si Mo Si Si Mo Si Si Mo Si Si Mo Si Si Mo Si Si Mo Si Si Mo Si Si Mo Si Si Mo Si Si Mo Si Si Mo Si Si Mo Si Si Mo Si Si Mo Si Si Mo Si Si Mo Si Si Mo Si", "substrate_atoms": 180, "positions_from_the_learned_potential_A": [[3.23, 0.0, 7.19], [3.11, 6.55, 7.22], [3.1, 3.22, 7.22], [2.49, 1.66, 8.27], [2.49, 8.11, 8.27], [2.48, 4.88, 8.25], [1.35, 3.26, 9.12], [1.35, 6.51, 9.12], [1.33, 9.76, 9.04], [3.82, 4.88, 9.77], [3.85, 8.18, 9.81], [3.85, 1.59, 9.81], [9.65, 6.51, 10.7], [9.65, 3.25, 10.7], [0.0, 0.0, 10.7], [0.95, 1.61, 11.59], [0.95, 8.16, 11.6], [0.96, 4.88, 11.64], [3.37, 9.76, 12.17], [3.35, 6.5, 12.18], [3.35, 3.26, 12.18], [2.41, 1.63, 13.11], [2.41, 8.14, 13.11], [2.41, 4.88, 13.11], [1.49, 3.27, 14.04], [1.49, 6.49, 14.04], [1.46, 0.0, 14.07], [3.87, 4.88, 14.57], [3.9, 8.15, 14.6], [3.9, 1.61, 14.6], [0.0, 6.51, 15.53], [0.0, 3.25, 15.53], [0.0, 0.0, 15.53], [0.93, 1.61, 16.45], [0.93, 8.15, 16.45], [0.95, 4.88, 16.48], [3.37, 0.0, 16.99], [3.34, 6.49, 17.01], [3.34, 3.27, 17.01], [2.41, 1.63, 17.94], [2.41, 8.14, 17.94], [2.41, 4.88, 17.94], [1.49, 3.27, 18.87], [1.49, 6.49, 18.87], [1.46, 0.0, 18.89], [3.87, 4.88, 19.4], [3.9, 8.15, 19.43], [3.9, 1.61, 19.43], [0.0, 6.51, 20.35], [0.0, 3.25, 20.35], [0.0, 0.0, 20.35], [0.93, 1.61, 21.28], [0.93, 8.15, 21.28], [0.95, 4.88, 21.31], [3.37, 0.0, 21.81], [3.34, 6.49, 21.84], [3.34, 3.27, 21.84], [2.41, 1.63, 22.77], [2.41, 8.14, 22.77], [2.41, 4.88, 22.77], [1.49, 3.27, 23.69], [1.49, 6.49, 23.69], [1.46, 0.0, 23.72], [3.87, 4.88, 24.22], [3.9, 8.15, 24.25], [3.9, 1.61, 24.25], [0.0, 6.51, 25.18], [0.0, 3.25, 25.18], [0.0, 0.0, 25.18], [0.87, 1.6, 26.16], [0.87, 8.16, 26.16], [0.91, 4.88, 26.17], [3.34, 9.76, 26.6], [3.26, 6.48, 26.6], [3.26, 3.28, 26.59], [2.43, 1.65, 27.54], [2.43, 8.12, 27.54], [2.33, 4.88, 27.61], [1.54, 3.19, 28.64], [1.54, 6.58, 28.64], [1.64, 0.0, 28.62], [3.89, 4.88, 28.86], [3.98, 8.13, 28.98], [3.98, 1.63, 28.97], [9.54, 6.51, 29.99], [9.55, 3.26, 29.99], [0.24, 0.0, 29.96], [1.04, 1.39, 31.35], [1.04, 8.38, 31.35], [1.43, 4.89, 31.35], [8.05, 0.0, 7.19], [7.93, 6.55, 7.22], [7.93, 3.22, 7.22], [7.32, 1.66, 8.27], [7.32, 8.11, 8.27], [7.31, 4.88, 8.25], [6.17, 3.26, 9.12], [6.17, 6.51, 9.12], [6.15, 9.76, 9.04], [8.65, 4.88, 9.77], [8.68, 8.18, 9.81], [8.68, 1.59, 9.81], [4.82, 6.51, 10.7], [4.82, 3.25, 10.7], [4.83, 0.0, 10.7], [5.78, 1.61, 11.59], [5.78, 8.16, 11.6], [5.78, 4.88, 11.64], [8.2, 9.76, 12.17], [8.17, 6.5, 12.18], [8.17, 3.26, 12.18], [7.24, 1.63, 13.11], [7.24, 8.14, 13.11], [7.24, 4.88, 13.11], [6.31, 3.27, 14.04], [6.31, 6.49, 14.04], [6.28, 0.0, 14.07], [8.7, 4.88, 14.57], [8.73, 8.15, 14.6], [8.73, 1.61, 14.6], [4.83, 6.51, 15.53], [4.83, 3.25, 15.53], [4.83, 0.0, 15.53], [5.75, 1.61, 16.45], [5.75, 8.15, 16.45], [5.78, 4.88, 16.48], [8.19, 0.0, 16.99], [8.17, 6.49, 17.01], [8.17, 3.27, 17.01], [7.24, 1.63, 17.94], [7.24, 8.14, 17.94], [7.24, 4.88, 17.94], [6.31, 3.27, 18.87], [6.31, 6.49, 18.87], [6.28, 0.0, 18.89], [8.7, 4.88, 19.4], [8.73, 8.15, 19.43], [8.73, 1.61, 19.43], [4.83, 6.51, 20.35], [4.83, 3.25, 20.35], [4.83, 0.0, 20.35], [5.75, 1.61, 21.28], [5.75, 8.15, 21.28], [5.78, 4.88, 21.31], [8.19, 0.0, 21.81], [8.17, 6.49, 21.84], [8.17, 3.27, 21.84], [7.24, 1.63, 22.77], [7.24, 8.14, 22.77], [7.24, 4.88, 22.77], [6.31, 3.27, 23.69], [6.31, 6.49, 23.69], [6.28, 0.0, 23.72], [8.7, 4.88, 24.22], [8.73, 8.15, 24.25], [8.73, 1.61, 24.25], [4.83, 6.51, 25.18], [4.83, 3.25, 25.18], [4.83, 0.0, 25.18], [5.71, 1.62, 26.2], [5.7, 8.14, 26.2], [5.76, 4.88, 26.18], [8.14, 9.76, 26.62], [8.14, 6.53, 26.66], [8.14, 3.23, 26.65], [7.26, 1.61, 27.63], [7.26, 8.15, 27.63], [7.3, 4.88, 27.57], [6.48, 3.25, 28.71], [6.48, 6.52, 28.71], [6.3, 9.76, 28.66], [8.91, 4.88, 28.79], [8.73, 8.29, 29.15], [8.72, 1.47, 29.16], [4.77, 6.48, 29.93], [4.77, 3.28, 29.93], [4.69, 9.76, 29.89], [4.8, 1.35, 31.45], [4.81, 8.42, 31.45], [7.58, 4.88, 31.41], [7.75, 1.63, 43.21], [6.14, 3.26, 41.99], [7.75, 1.63, 40.73], [9.35, 0.0, 39.44], [7.74, 1.63, 38.17], [6.13, 3.26, 36.87], [7.76, 1.64, 35.62], [6.12, 3.24, 34.34], [7.76, 1.66, 33.17], [1.32, 1.63, 43.21], [9.36, 3.26, 41.99], [1.31, 1.63, 40.73], [2.92, 0.0, 39.44], [1.31, 1.63, 38.17], [9.36, 3.27, 36.87], [1.31, 1.63, 35.56], [9.37, 3.26, 34.34], [1.32, 1.57, 32.9], [4.53, 1.63, 43.21], [2.92, 3.26, 41.99], [4.53, 1.63, 40.73], [6.14, 0.0, 39.44], [4.53, 1.63, 38.17], [2.91, 3.25, 36.86], [4.52, 1.63, 35.58], [2.92, 3.22, 34.3], [4.51, 1.52, 33.0], [7.75, 8.14, 43.21], [6.14, 0.0, 41.99], [7.75, 8.14, 40.73], [9.35, 6.51, 39.44], [7.74, 8.14, 38.17], [6.13, 0.0, 36.88], [7.76, 8.13, 35.62], [6.17, 0.0, 34.37], [7.75, 8.1, 33.17], [1.32, 8.14, 43.21], [9.36, 0.0, 41.99], [1.31, 8.14, 40.73], [2.92, 6.51, 39.44], [1.31, 8.14, 38.17], [9.36, 0.0, 36.87], [1.31, 8.14, 35.57], [9.34, 0.0, 34.34], [1.32, 8.19, 32.9], [4.53, 8.14, 43.21], [2.92, 0.0, 41.99], [4.53, 8.14, 40.73], [6.14, 6.51, 39.44], [4.53, 8.14, 38.17], [2.91, 0.0, 36.88], [4.52, 8.14, 35.58], [2.9, 0.0, 34.36], [4.51, 8.25, 32.99], [7.75, 4.88, 43.21], [6.14, 6.51, 41.99], [7.75, 4.89, 40.73], [9.35, 3.26, 39.44], [7.74, 4.89, 38.17], [6.13, 6.51, 36.87], [7.74, 4.88, 35.57], [6.12, 6.52, 34.34], [7.74, 4.88, 32.97], [1.32, 4.88, 43.21], [9.36, 6.51, 41.99], [1.31, 4.89, 40.73], [2.92, 3.26, 39.44], [1.31, 4.89, 38.17], [9.36, 6.5, 36.87], [1.33, 4.88, 35.55], [9.37, 6.51, 34.34], [1.34, 4.88, 32.93], [4.53, 4.88, 43.21], [2.92, 6.51, 41.99], [4.53, 4.89, 40.73], [6.14, 3.26, 39.44], [4.53, 4.89, 38.17], [2.91, 6.53, 36.86], [4.51, 4.89, 35.61], [2.92, 6.55, 34.3], [4.51, 4.88, 33.15]], "relaxed_positions_A": [[3.23, 0.0, 7.19], [3.11, 6.55, 7.22], [3.1, 3.22, 7.22], [2.49, 1.66, 8.27], [2.49, 8.11, 8.27], [2.48, 4.88, 8.25], [1.35, 3.26, 9.12], [1.35, 6.51, 9.12], [1.33, 9.76, 9.04], [3.82, 4.88, 9.77], [3.85, 8.18, 9.81], [3.85, 1.59, 9.81], [9.65, 6.51, 10.7], [9.65, 3.25, 10.7], [0.0, 0.0, 10.7], [0.95, 1.61, 11.59], [0.95, 8.16, 11.6], [0.96, 4.88, 11.64], [3.37, 9.76, 12.17], [3.35, 6.5, 12.18], [3.35, 3.26, 12.18], [2.41, 1.63, 13.11], [2.41, 8.14, 13.11], [2.41, 4.88, 13.11], [1.49, 3.27, 14.04], [1.49, 6.49, 14.04], [1.46, 0.0, 14.07], [3.87, 4.88, 14.57], [3.9, 8.15, 14.6], [3.9, 1.61, 14.6], [0.0, 6.51, 15.53], [0.0, 3.25, 15.53], [0.0, 0.0, 15.53], [0.93, 1.61, 16.45], [0.93, 8.15, 16.45], [0.95, 4.88, 16.48], [3.37, 0.0, 16.99], [3.34, 6.49, 17.01], [3.34, 3.27, 17.01], [2.41, 1.63, 17.94], [2.41, 8.14, 17.94], [2.41, 4.88, 17.94], [1.49, 3.27, 18.87], [1.49, 6.49, 18.87], [1.46, 0.0, 18.89], [3.87, 4.88, 19.4], [3.9, 8.15, 19.43], [3.9, 1.61, 19.43], [0.0, 6.51, 20.35], [0.0, 3.25, 20.35], [0.0, 0.0, 20.35], [0.93, 1.61, 21.28], [0.93, 8.15, 21.28], [0.95, 4.88, 21.31], [3.37, 0.0, 21.81], [3.34, 6.49, 21.84], [3.34, 3.27, 21.84], [2.41, 1.63, 22.77], [2.41, 8.14, 22.77], [2.41, 4.88, 22.77], [1.49, 3.27, 23.69], [1.49, 6.49, 23.69], [1.46, 0.0, 23.72], [3.87, 4.88, 24.22], [3.9, 8.15, 24.25], [3.9, 1.61, 24.25], [0.0, 6.51, 25.18], [0.0, 3.25, 25.18], [0.0, 0.0, 25.18], [0.88, 1.6, 26.14], [0.88, 8.16, 26.14], [0.92, 4.88, 26.15], [3.33, 9.76, 26.59], [3.28, 6.48, 26.6], [3.28, 3.28, 26.6], [2.42, 1.64, 27.54], [2.42, 8.12, 27.54], [2.34, 4.88, 27.61], [1.54, 3.19, 28.64], [1.54, 6.58, 28.64], [1.63, 0.0, 28.61], [3.91, 4.88, 28.85], [3.97, 8.13, 28.96], [3.97, 1.63, 28.96], [9.54, 6.51, 29.99], [9.54, 3.25, 29.99], [0.24, 0.0, 29.97], [1.09, 1.39, 31.32], [1.08, 8.37, 31.32], [1.43, 4.88, 31.36], [8.05, 0.0, 7.19], [7.93, 6.55, 7.22], [7.93, 3.22, 7.22], [7.32, 1.66, 8.27], [7.32, 8.11, 8.27], [7.31, 4.88, 8.25], [6.17, 3.26, 9.12], [6.17, 6.51, 9.12], [6.15, 9.76, 9.04], [8.65, 4.88, 9.77], [8.68, 8.18, 9.81], [8.68, 1.59, 9.81], [4.82, 6.51, 10.7], [4.82, 3.25, 10.7], [4.83, 0.0, 10.7], [5.78, 1.61, 11.59], [5.78, 8.16, 11.6], [5.78, 4.88, 11.64], [8.2, 9.76, 12.17], [8.17, 6.5, 12.18], [8.17, 3.26, 12.18], [7.24, 1.63, 13.11], [7.24, 8.14, 13.11], [7.24, 4.88, 13.11], [6.31, 3.27, 14.04], [6.31, 6.49, 14.04], [6.28, 0.0, 14.07], [8.7, 4.88, 14.57], [8.73, 8.15, 14.6], [8.73, 1.61, 14.6], [4.83, 6.51, 15.53], [4.83, 3.25, 15.53], [4.83, 0.0, 15.53], [5.75, 1.61, 16.45], [5.75, 8.15, 16.45], [5.78, 4.88, 16.48], [8.19, 0.0, 16.99], [8.17, 6.49, 17.01], [8.17, 3.27, 17.01], [7.24, 1.63, 17.94], [7.24, 8.14, 17.94], [7.24, 4.88, 17.94], [6.31, 3.27, 18.87], [6.31, 6.49, 18.87], [6.28, 0.0, 18.89], [8.7, 4.88, 19.4], [8.73, 8.15, 19.43], [8.73, 1.61, 19.43], [4.83, 6.51, 20.35], [4.83, 3.25, 20.35], [4.83, 0.0, 20.35], [5.75, 1.61, 21.28], [5.75, 8.15, 21.28], [5.78, 4.88, 21.31], [8.19, 0.0, 21.81], [8.17, 6.49, 21.84], [8.17, 3.27, 21.84], [7.24, 1.63, 22.77], [7.24, 8.14, 22.77], [7.24, 4.88, 22.77], [6.31, 3.27, 23.69], [6.31, 6.49, 23.69], [6.28, 0.0, 23.72], [8.7, 4.88, 24.22], [8.73, 8.15, 24.25], [8.73, 1.61, 24.25], [4.83, 6.51, 25.18], [4.83, 3.25, 25.18], [4.83, 0.0, 25.18], [5.71, 1.63, 26.19], [5.71, 8.14, 26.19], [5.77, 4.88, 26.17], [8.14, 9.76, 26.61], [8.15, 6.53, 26.65], [8.15, 3.23, 26.65], [7.26, 1.61, 27.62], [7.26, 8.16, 27.62], [7.3, 4.88, 27.58], [6.47, 3.24, 28.68], [6.47, 6.52, 28.68], [6.29, 9.76, 28.66], [8.92, 4.88, 28.79], [8.73, 8.29, 29.14], [8.73, 1.47, 29.14], [4.78, 6.49, 29.93], [4.78, 3.28, 29.93], [4.67, 9.76, 29.89], [4.79, 1.35, 31.44], [4.79, 8.42, 31.44], [7.6, 4.88, 31.41], [7.75, 1.63, 43.18], [6.14, 3.26, 41.96], [7.75, 1.63, 40.7], [9.35, 0.0, 39.4], [7.74, 1.63, 38.14], [6.13, 3.26, 36.84], [7.76, 1.64, 35.54], [6.13, 3.25, 34.28], [7.75, 1.67, 33.1], [1.32, 1.63, 43.18], [9.36, 3.26, 41.96], [1.31, 1.63, 40.7], [2.92, 0.0, 39.4], [1.31, 1.63, 38.14], [9.36, 3.26, 36.84], [1.31, 1.63, 35.52], [9.37, 3.27, 34.27], [1.36, 1.54, 32.89], [4.53, 1.63, 43.18], [2.92, 3.26, 41.96], [4.53, 1.63, 40.7], [6.14, 0.0, 39.4], [4.53, 1.63, 38.14], [2.91, 3.25, 36.84], [4.52, 1.63, 35.54], [2.91, 3.22, 34.25], [4.48, 1.5, 33.0], [7.75, 8.14, 43.18], [6.14, 0.0, 41.96], [7.75, 8.14, 40.7], [9.35, 6.51, 39.4], [7.74, 8.14, 38.14], [6.14, 0.0, 36.85], [7.76, 8.12, 35.54], [6.14, 0.0, 34.3], [7.75, 8.09, 33.1], [1.32, 8.14, 43.18], [9.36, 0.0, 41.96], [1.31, 8.14, 40.7], [2.92, 6.51, 39.4], [1.31, 8.14, 38.14], [9.36, 0.0, 36.84], [1.31, 8.13, 35.52], [9.36, 0.0, 34.28], [1.36, 8.22, 32.89], [4.53, 8.14, 43.18], [2.92, 0.0, 41.96], [4.53, 8.14, 40.7], [6.14, 6.51, 39.4], [4.53, 8.14, 38.14], [2.91, 0.0, 36.86], [4.52, 8.14, 35.54], [2.9, 0.0, 34.31], [4.48, 8.27, 33.0], [7.75, 4.88, 43.18], [6.14, 6.51, 41.96], [7.75, 4.88, 40.7], [9.35, 3.26, 39.4], [7.74, 4.88, 38.14], [6.13, 6.51, 36.84], [7.75, 4.88, 35.52], [6.13, 6.51, 34.28], [7.76, 4.88, 32.97], [1.32, 4.88, 43.18], [9.36, 6.51, 41.96], [1.31, 4.88, 40.7], [2.92, 3.26, 39.4], [1.31, 4.88, 38.14], [9.36, 6.51, 36.84], [1.32, 4.88, 35.51], [9.37, 6.5, 34.27], [1.34, 4.88, 32.94], [4.53, 4.88, 43.18], [2.92, 6.51, 41.96], [4.53, 4.88, 40.7], [6.14, 3.26, 39.4], [4.53, 4.88, 38.14], [2.91, 6.51, 36.84], [4.51, 4.88, 35.53], [2.91, 6.54, 34.25], [4.51, 4.88, 33.08]], "largest_force_eV_per_A": 0.064}, "notes_on_the_results": {"warnings": ["The Fermi level has reached r²SCAN's own conduction band, whose carriers hold it back, so the barriers are less sure. The edges are read just behind the relaxed atoms.", "A negative barrier's size isn't reliable, since the edges were corrected after the charge had settled, and the k-mesh misses the band's extremum. It means that there is little or no barrier, and that the other is about the gap.", "The joined cell has rearranged, moving an atom of O in Bi₂MgO₆ by 1.9 Å, and another search could end elsewhere.", "The crystals have begun to react or mix, and the values include that. These atoms have lost at least half of their shortest bonds to their own crystal, and are bonded to the other: 1 O of Bi₂MgO₆ (from Bi to Si)."]}, "run_times": ["structure search with the learned potential PET-MAD and D3 (261 atoms): 549 s on 16 vCPUs (Intel Xeon).", "r²SCAN+rVV10 potentials and edges of a bulk crystal in our DFT code (18 atoms): 6 s on 16 vCPUs (AMD EPYC).", "HSE06 band edges of a bulk crystal in our DFT code (18 atoms): 12 s on 16 vCPUs (AMD EPYC).", "r²SCAN+rVV10 relaxation of a slab in our DFT code, 5 runs (81 to 261 atoms): 49 to 1,788 s each on 16 vCPUs (AMD EPYC, Intel Xeon).", "r²SCAN+rVV10 single point of a slab in our DFT code, 2 runs (261 atoms): 483 to 637 s each on 60 vCPUs (AMD EPYC).", "r²SCAN+rVV10 single point of a slab in our DFT code, 3 runs (81 to 180 atoms): 37 to 371 s each on 16 vCPUs (AMD EPYC, Intel Xeon)."]}